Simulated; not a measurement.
{"formula": "La11Pd4Al9", "space_group": "Cmmm", "property": "magnetic ground state among collinear orders", "method": {"name": "r²SCAN", "program": "dft", "known_error": "On metals with no moment on V to Ni or in an f shell in our tests, it told rightly whether a magnet has a net moment or is an antiferromagnet in 4 of 7, gave moments to 7 of 18 that have no magnetic order, and made weak magnets' moments several times too large. Its competing phases and elements may have used any of our builds. Put on one zero, their energies agreed within 0.13 meV per atom in nine of ten, but about one magnetic run in fifty ended in another state."}, "structure": {"cell": {"a": 14.593, "b": 21.88, "c": 3.893}, "sites": [["La", "2a", 0, 0, 0], ["La", "4g", 0.309, 0, 0], ["La", "4i", 0, 0.1637, 0], ["La", "4i", 0, 0.3729, 0], ["La", "8p", 0.2349, 0.177, 0], ["Pd", "8q", 0.1593, 0.3974, 0.5], ["Al", "2c", 0.5, 0, 0.5], ["Al", "8q", 0.0972, 0.2694, 0.5], ["Al", "8q", 0.1523, 0.0677, 0.5]], "relaxed_in": "r²SCAN", "starting_structure": "a guess, made by putting other elements into a known structure and scaling its cell"}, "values": {"magnetic_order": "none", "kind_of_order_is_decided_in_this_method": true, "net_moment_μB_per_formula_unit": 0.0}, "ground_state": {"method": "r²SCAN", "program": "dft", "energy_above_hull_meV_per_atom": 39}, "notes_on_the_results": {"notes": ["No lower state came from starting with parallel or opposed spins."]}}